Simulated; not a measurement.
{"material": "P-3m1 Ac₂O₃(0001) on P-31m InSiTe₃(0001)", "family": "junctions of semiconductors and insulators", "design": {"substrate": "InSiTe3", "film": "Ac2O3", "fit": 1}, "method": "One abrupt interface between two stoichiometric slabs in vacuum, at 0 K, with the film strained to the substrate. Indices are on the axes of each space group's standard setting. Each crystal was relaxed beforehand in r²SCAN+rVV10 in VASP. The learned potential PET-MAD ranked its faces and endings, and with D3 chose the arrangement, and but for magnetic metals and some other magnets set the film's thinning and inner displacements and each slab's far face, which DFT holds as they are. r²SCAN+rVV10 in our DFT code (PAW, 480 eV, dipole correction) relaxed up to 6 Å on each side of the interface, and the same atoms of each slab alone, for up to three pairs of endings. The values are those of the pair with the highest work of separation less the cost of its two cuts, which is the potential's less what the bare slabs gain in DFT. Band edges are those of the unstrained bulk crystals in HSE06, plus any spin–orbit shift from r²SCAN in VASP, lined up by the atoms' potentials in each slab's middle, and followed to the interface along any field there.", "check_against_measurements": {"summary": "The valence offsets were compared with published measurements on 103 pairs, whatever face was measured, and the conduction offsets on 40, many of them derived from measured gaps. They were 0.91 and 0.93 eV off (root mean square). Half of the valence offsets were within 0.38 eV, but 19 missed by over 1 eV, and the worst by 3.9 eV. Sorted afterwards, those with a face that is said to be made neutral by a partly filled plane, or with a warning of a field, did no better than predicting no change, and those with a gap of over 6 eV were about 1.2 eV off. The work and the dipole are unchecked. About a fifth of the library was added after this comparison: most of its magnets, ordered alloys and semimetals, every crystal of over 24 atoms, and those with Pr, Nd or a noble gas.", "properties": {"valence offset": {"bar": "missed, with a mean error in a change of 0.92 eV, against a bar of 0.35 and 1.76 for predicting no change", "least_change_taken_as_resolved": "0.95 eV"}, "conduction offset": {"bar": "missed, with a mean error in a change of 0.70 eV, against a bar of 0.35 and 1.42 for predicting no change", "least_change_taken_as_resolved": "0.95 eV"}}}, "warnings": ["Nothing tests how far the two crystals would react in time, or whether this interface could be grown. Other faces, endings or oxygen contents can give very different values."], "substrate": {"formula": "InSiTe3", "space_group": "P-31m", "lattice_lengths_A": [7.08, 7.08, 7.206], "face": "(0001)", "cells_in_the_ending": 1, "outer_planes_before_relaxing": "Te₃, Si at 0.7 Å, In₂ at 1.9 Å", "on_the_relaxed_bare_face": "each element's outermost atom lies at a depth of 0.0 Å for Te, 0.7 Å for Si and 1.9 Å for In", "hse06_gap_eV": 0.87, "r2scan_rvv10_gap_without_spin_orbit_coupling_eV": 0.67, "spin_orbit_coupling_included": true, "bare_ionisation_energy_eV": 5.44, "bare_electron_affinity_eV": 4.57}, "film": {"formula": "Ac2O3", "space_group": "P-3m1", "lattice_lengths_A": [4.085, 4.085, 6.266], "face": "(0001)", "cells_in_the_ending": 1, "outer_planes_before_relaxing": "O, Ac at 0.7 Å, O at 2.2 Å", "on_the_relaxed_bare_face": "each element's outermost atom lies at a depth of 0.0 Å for O and 0.6 Å for Ac", "note": "The lattice lengths are the unstrained crystal's, and the bare levels the strained film's.", "hse06_gap_eV": 4.88, "r2scan_rvv10_gap_without_spin_orbit_coupling_eV": 4.04, "spin_orbit_coupling_included": true, "bare_ionisation_energy_eV": 5.77, "bare_electron_affinity_eV": 0.89}, "fit": "3 cells of Ac₂O₃(0001) on 1 of InSiTe₃(0001), with [01-10] along [11-20], in 43.4 Å² and 85 atoms; the film is strained by +0.1% and +0.1% in the plane and +0.1% along its normal", "values": {"valence_offset_eV": -0.36, "conduction_offset_eV": 3.65, "work_of_separation_J_per_m2": 0.39, "shortest_distance_across_A": 3.24, "interface_dipole_eV": -0.03, "alignment": "straddling (type I), with the lower conduction edge in InSiTe₃ and the higher valence edge in InSiTe₃"}, "standard_errors": {}, "definitions": {"valence_offset_eV": "The film's valence edge less the substrate's.", "conduction_offset_eV": "The film's conduction edge less the substrate's.", "work_of_separation_J_per_m2": "The energy to part the interface into two relaxed slabs, with the film still strained.", "shortest_distance_across_A": "The shortest distance between an atom of the substrate and one of the film.", "interface_dipole_eV": "How far joining raises the film's levels against the substrate's, from where a common vacuum level puts them."}, "search": ["the learned potential PET-MAD, with D3's dispersion, relaxed 32 placings, and has a work of separation of 1.33 J/m² for this one", "InSiTe₃ ends, before relaxing and in one cell of its face, in Te₃, Si at 0.7 Å, In₂ at 1.9 Å", "Ac₂O₃ ends, before relaxing and in one cell of its face, in O, Ac at 0.7 Å, O at 2.2 Å"], "other_endings": [], "bonding": "shortest distance across 3.24 Å (O–Si, the film's atom first); contacts within 1.17 times their covalent radii and 0.7 Å of both atoms' shortest: Ac–Te 20.7 per nm² at 4.01–4.05 Å", "structure": {"cell_A": [[7.08, 0.0, 0.0], [-3.54, 6.131, 0.0], [0.0, 0.0, 57.6]], "symbols": "Te Te Te Si In In Si Te Te Te Te Te Te Si In In Si Te Te Te Te Te Te Si In In Si Te Te Te Te Te Te Si In In Si Te Te Te O Ac O Ac O O Ac O Ac O O Ac O Ac O O Ac O Ac O O Ac O Ac O O Ac O Ac O O Ac O Ac O O Ac O Ac O O Ac O Ac O", "substrate_atoms": 40, "positions_from_the_learned_potential_A": [[4.74, 4.05, 6.76], [1.2, 2.07, 6.76], [1.14, 6.13, 6.76], [3.54, 6.13, 7.5], [0.0, 4.09, 8.65], [3.54, 2.05, 8.65], [0.0, 0.0, 9.8], [-1.2, 2.08, 10.54], [2.34, 4.05, 10.54], [2.4, -0.0, 10.54], [-2.34, 4.05, 13.95], [1.2, 2.08, 13.95], [1.14, 6.13, 13.95], [0.0, 0.0, 14.69], [0.0, 4.09, 15.85], [3.54, 2.04, 15.85], [0.0, 0.0, 17.0], [-1.2, 2.08, 17.74], [2.34, 4.05, 17.74], [2.4, -0.0, 17.74], [-2.34, 4.05, 21.15], [1.2, 2.08, 21.15], [1.14, 6.13, 21.15], [0.0, 0.0, 21.9], [0.0, 4.09, 23.05], [3.54, 2.04, 23.05], [0.0, 0.0, 24.21], [-1.2, 2.08, 24.95], [2.34, 4.05, 24.95], [2.4, -0.0, 24.95], [-2.35, 4.1, 28.22], [1.19, 2.04, 28.22], [4.74, 0.0, 28.22], [0.01, 0.0, 29.08], [0.01, 4.09, 29.99], [3.55, 2.05, 29.99], [0.01, 0.01, 31.38], [-1.19, 2.11, 32.05], [2.34, 4.05, 32.05], [2.43, 0.01, 32.05], [4.72, 0.01, 50.84], [3.54, 2.06, 50.34], [-1.18, 2.06, 48.77], [4.73, 0.01, 47.34], [3.55, 2.06, 46.64], [4.73, 0.01, 44.87], [3.55, 2.06, 44.17], [-1.17, 2.06, 42.64], [4.73, 0.01, 41.11], [3.55, 2.06, 40.42], [4.68, 0.0, 38.72], [3.54, 2.06, 37.88], [5.97, 1.91, 36.62], [4.76, 0.02, 34.94], [3.55, 2.06, 35.03], [1.18, 2.06, 50.84], [0.0, 4.1, 50.34], [2.36, 4.1, 48.77], [1.19, 2.05, 47.34], [0.01, 4.1, 46.64], [1.19, 2.06, 44.87], [0.01, 4.1, 44.17], [2.37, 4.1, 42.64], [1.19, 2.06, 41.11], [0.01, 4.1, 40.42], [1.21, 2.1, 38.72], [0.01, 4.1, 37.88], [2.47, 4.21, 36.64], [1.18, 2.02, 34.94], [0.02, 4.1, 35.1], [-2.36, 4.1, 50.84], [0.0, 0.02, 50.34], [2.36, 0.01, 48.77], [-2.35, 4.1, 47.34], [0.01, 0.01, 46.64], [-2.35, 4.1, 44.87], [0.01, 0.01, 44.17], [2.37, 0.01, 42.64], [-2.35, 4.1, 41.11], [0.01, 0.01, 40.42], [-2.31, 4.05, 38.71], [0.0, 0.01, 37.93], [2.22, 0.04, 36.62], [-2.37, 4.13, 34.95], [0.01, 0.01, 34.61]], "relaxed_positions_A": [[4.74, 4.05, 6.76], [1.2, 2.07, 6.76], [1.14, 6.13, 6.76], [3.54, 6.13, 7.5], [0.0, 4.09, 8.65], [3.54, 2.05, 8.65], [0.0, 0.0, 9.8], [-1.2, 2.08, 10.54], [2.34, 4.05, 10.54], [2.4, 0.0, 10.54], [-2.34, 4.05, 13.95], [1.2, 2.08, 13.95], [1.14, 6.13, 13.95], [0.0, 0.0, 14.69], [0.0, 4.09, 15.85], [3.54, 2.04, 15.85], [0.0, 0.0, 17.0], [-1.2, 2.08, 17.74], [2.34, 4.05, 17.74], [2.4, 0.0, 17.74], [-2.34, 4.05, 21.15], [1.2, 2.08, 21.15], [1.14, 6.13, 21.15], [0.0, 0.0, 21.9], [0.0, 4.09, 23.05], [3.54, 2.04, 23.05], [0.0, 0.0, 24.21], [-1.2, 2.08, 24.95], [2.34, 4.05, 24.95], [2.4, 0.0, 24.95], [-2.34, 4.07, 28.26], [1.2, 2.07, 28.26], [4.7, 0.0, 28.26], [0.0, 0.0, 29.04], [0.01, 4.09, 30.12], [3.55, 2.05, 30.12], [0.01, 0.0, 31.35], [-1.2, 2.09, 32.02], [2.34, 4.04, 32.02], [2.42, 0.0, 32.02], [4.72, 0.01, 51.26], [3.54, 2.06, 50.75], [-1.18, 2.06, 49.18], [4.72, 0.01, 47.75], [3.55, 2.05, 47.05], [4.73, 0.01, 45.28], [3.55, 2.05, 44.59], [-1.17, 2.05, 43.05], [4.73, 0.01, 41.52], [3.55, 2.05, 40.83], [4.71, 0.01, 39.01], [3.55, 2.05, 38.32], [5.94, 1.99, 36.83], [4.75, 0.01, 35.29], [3.55, 2.05, 34.81], [1.18, 2.06, 51.26], [0.0, 4.1, 50.75], [2.36, 4.1, 49.18], [1.18, 2.05, 47.75], [0.01, 4.1, 47.05], [1.19, 2.05, 45.28], [0.01, 4.1, 44.59], [2.37, 4.1, 43.05], [1.19, 2.05, 41.52], [0.01, 4.1, 40.83], [1.2, 2.07, 39.01], [0.01, 4.1, 38.32], [2.41, 4.16, 36.83], [1.18, 2.03, 35.29], [0.01, 4.1, 34.81], [-2.36, 4.1, 51.26], [0.0, 0.01, 50.75], [2.36, 0.01, 49.18], [-2.36, 4.09, 47.75], [0.01, 0.01, 47.05], [-2.35, 4.1, 45.28], [0.01, 0.01, 44.59], [2.37, 0.01, 43.05], [-2.35, 4.1, 41.52], [0.01, 0.01, 40.83], [-2.34, 4.08, 39.01], [0.01, 0.01, 38.33], [2.3, 0.01, 36.83], [-2.36, 4.11, 35.29], [0.01, 0.01, 34.6]], "largest_force_eV_per_A": 0.048}, "run_times": ["structure search with the learned potential PET-MAD and D3 (85 atoms): 119 s on 16 vCPUs (AMD EPYC).", "r²SCAN+rVV10 potentials and edges of a bulk crystal in our DFT code (10 atoms): 5 s on 16 vCPUs (AMD EPYC).", "HSE06 band edges of a bulk crystal in our DFT code (10 atoms): 15 s on 16 vCPUs (AMD EPYC).", "r²SCAN+rVV10 potentials and edges of a bulk crystal in our DFT code (5 atoms): 3 s on 16 vCPUs (AMD EPYC).", "HSE06 band edges of a bulk crystal in our DFT code (5 atoms): 62 s on 16 vCPUs (AMD EPYC).", "r²SCAN+rVV10 relaxation of a slab in our DFT code, 4 runs (45 to 85 atoms): 525 to 5,386 s each on 16 vCPUs (Intel Xeon).", "r²SCAN+rVV10 single point of a slab in our DFT code, 2 runs (45 to 85 atoms): 67 to 654 s each on 16 vCPUs (AMD EPYC).", "r²SCAN+rVV10 relaxation of a slab in our DFT code (40 atoms): 194 s on 16 vCPUs (AMD EPYC).", "r²SCAN+rVV10 single point of a slab in our DFT code (40 atoms): 27 s on 16 vCPUs (AMD EPYC)."]}